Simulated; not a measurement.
{"material": "I4/mcm Ta₂B(211) on R-3m NaScO₂(10-11)", "family": "metals on semiconductors and insulators", "design": {"substrate": "NaScO2", "film": "Ta2B", "fit": 1}, "method": "One abrupt interface between two stoichiometric slabs in vacuum, at 0 K, with the film strained to the substrate. Indices are on the axes of each space group's standard setting. Each crystal was relaxed beforehand in r²SCAN+rVV10 in VASP. The learned potential PET-MAD ranked its faces and endings, and with D3 chose the arrangement, and but for magnetic metals and some other magnets set the film's thinning and inner displacements and each slab's far face, which DFT holds as they are. r²SCAN+rVV10 in our DFT code (PAW, 480 eV, dipole correction) relaxed up to 6 Å on each side of the interface, and the same atoms of each slab alone, for up to three pairs of endings. The values are those of the pair with the highest work of separation less the cost of its two cuts, which is the potential's less what the bare slabs gain in DFT. Band edges are those of the unstrained bulk crystals in HSE06, plus any spin–orbit shift from r²SCAN in VASP, lined up by the atoms' potentials in each slab's middle, and followed to the interface along any field there.", "check_against_measurements": {"summary": "The barriers were compared with published measurements on 249 pairs, whatever face was measured and with a pair's two barriers related by its measured gap, and were 0.45 eV off for electrons and 0.53 for holes (root mean square), with the largest misses on wide gaps. Their differences between two substrates under one metal beat predicting none, though for electrons only narrowly without the gaps of over 5 eV, but those between two metals on one substrate didn't: they were 0.44 eV off against 0.38, though 70% of those measured at 0.2 eV or more had the right sign. The works were compared with those of 62 pairs, mostly from liquid drops on ceramics or glass and then raised by 28% (the median by which the solid metals' calculated surface energies exceed their liquids' measured surface tensions), and were 0.76 J/m² too high on average, most of all on nitrides, SiC and diamond, and their differences were worse than predicting none (1.04 against 0.54 J/m²). The dipole is unchecked. Where two metals' barriers were calculated to differ by 0.65 eV or more, the measured difference was typically a third of that, so a ranking of metals is the calculation's, and may not hold in real contacts. The 25 electron barriers that were calculated at 0.6 eV or less, with 1.5 eV or more for holes, were 0.5 eV too low on average. About a fifth of the library was added after this comparison: most of its magnets, ordered alloys and semimetals, every crystal of over 24 atoms, and those with Pr, Nd or a noble gas. Eleven electron barriers with those metals, seven of them Cr's, were then 0.77 eV off, or 0.43 without Cr on BN, which was 2.2 eV too low. Three more were stopped unfinished.", "properties": {"electron barrier": {"bar": "missed, with an error in a change of substrate of 0.63 eV, against a bar of 0.40 and 1.31 for predicting no change", "least_change_taken_as_resolved": "0.65 eV"}, "hole barrier": {"bar": "missed, with an error in a change of substrate of 0.80 eV, against a bar of 0.40 and 1.71 for predicting no change", "least_change_taken_as_resolved": "0.8 eV"}}, "failed": {"a barrier's change between two metals on one substrate": "an error of 0.44 eV, against a bar of 0.40 and 0.38 for predicting no change", "work of separation": "an error in a change of 1.04 J/m², against a bar of 0.45 and 0.54 for predicting no change"}}, "known_limit": "Against measurements of liquid metals on crystals with a gap, this method's works of separation did worse than predicting no change. They are those of ideal, clean faces, and can be many times the measured ones, above all on diamond, SiC and nitrides. Our DFT code often warns that a k-mesh, which is shifted off Γ, lacks the crystal's symmetry. For 107 bulk crystals with that warning, the HSE06 gaps were within 0.1 eV of VASP's. Its effect on the slabs is untested.", "warnings": ["Nothing tests how far the two crystals would react in time, or whether this interface could be grown. Other faces, endings or oxygen contents can give very different values."], "caution": "Some of these results are doubtful; see the notes after them.", "substrate": {"formula": "NaScO2", "space_group": "R-3m", "lattice_lengths_A": [3.155, 3.155, 16.061], "face": "(10-11)", "cells_in_the_ending": 2, "outer_planes_before_relaxing": "Na, O₂ at 0.6 Å, Sc₂ at 1.3 Å, O₂ at 2.1 Å", "on_the_relaxed_bare_face": "each element's outermost atom lies at a depth of 0.0 Å for Na, 0.6 Å for O and 1.3 Å for Sc", "hse06_gap_eV": 5.79, "r2scan_rvv10_gap_without_spin_orbit_coupling_eV": 4.54, "spin_orbit_coupling_included": false, "bare_ionisation_energy_eV": 5.7, "bare_electron_affinity_eV": -0.09}, "film": {"formula": "Ta2B", "space_group": "I4/mcm", "lattice_lengths_A": [5.768, 5.768, 4.861], "face": "(211)", "cells_in_the_ending": 1, "outer_planes_before_relaxing": "TaB, Ta₂ at 0.6 Å, TaB at 1.0 Å, TaB at 2.4 Å", "on_the_relaxed_bare_face": "each element's outermost atom lies at a depth of 0.0 Å for B and 0.1 Å for Ta", "note": "The lattice lengths are the unstrained crystal's, and the bare levels the strained film's.", "bare_work_function_eV": 4.63}, "fit": "2 cells of Ta₂B(211) on 4 of NaScO₂(10-11), with [01-1] along [2-31-1], in 68.5 Å² and 184 atoms; the film is strained by +1.2% and −4.6% in the plane and +1.0% along its normal", "values": {"electron_barrier_eV": 1.58, "hole_barrier_eV": 4.21, "work_of_separation_J_per_m2": 1.81, "shortest_distance_across_A": 2.03, "interface_dipole_eV": 3.14}, "standard_errors": {}, "definitions": {"electron_barrier_eV": "The substrate's conduction edge less the Fermi level.", "hole_barrier_eV": "The Fermi level less the substrate's valence edge.", "work_of_separation_J_per_m2": "The energy to part the interface into two relaxed slabs, with the film still strained.", "shortest_distance_across_A": "The shortest distance between an atom of the substrate and one of the film.", "interface_dipole_eV": "How far joining raises the film's levels against the substrate's, from where a common vacuum level puts them."}, "search": ["the learned potential PET-MAD, with D3's dispersion, relaxed 32 placings, and has a work of separation of 2.13 J/m² for this one", "NaScO₂(10-11) is made neutral by a partly filled outer plane, and ends, before relaxing and in 2 cells of its face, in Na, O₂ at 0.6 Å, Sc₂ at 1.3 Å, O₂ at 2.1 Å", "Ta₂B ends, before relaxing and in one cell of its face, in TaB, Ta₂ at 0.6 Å, TaB at 1.0 Å, TaB at 2.4 Å"], "other_endings": [], "bonding": "shortest distance across 2.03 Å (Ta–O, the film's atom first); contacts within 1.17 times their covalent radii and 0.7 Å of both atoms' shortest: Ta–O 8.8 per nm² at 2.03–2.18 Å, B–Na 4.4 per nm² at 2.30–2.65 Å, B–Sc 1.5 per nm² at 2.82 Å, Ta–Na 1.5 per nm² at 2.95 Å, Ta–Sc 4.4 per nm² at 3.36–3.69 Å", "structure": {"cell_A": [[-4.732, -5.431, 0.0], [7.887, -5.431, 0.0], [0.0, 0.0, 46.08]], "symbols": "Na O O Sc Sc O O Na Na O O Sc Sc O O Na Na O O Sc Sc O O Na Na O O Sc Sc O O Na Na O O Sc Sc O O Na Na O O Sc Sc O O Na Na O O Sc Sc O O Na Na O O Sc Sc O O Na Na O O Sc Sc O O Na Na O O Sc Sc O O Na Na O O Sc Sc O O Na Na O O Sc Sc O O Na Na O O Sc Sc O O Na Na O O Sc Sc O O Na B Ta Ta Ta Ta B B Ta Ta Ta Ta B B Ta Ta Ta Ta B B Ta Ta Ta Ta B B Ta Ta Ta Ta B B Ta Ta Ta Ta B B Ta Ta Ta Ta B B Ta Ta Ta Ta B B Ta Ta Ta Ta B B Ta Ta Ta Ta B B Ta Ta Ta Ta B B Ta Ta Ta Ta B", "substrate_atoms": 112, "positions_from_the_learned_potential_A": [[3.12, -8.4, 7.0], [4.68, -6.89, 7.64], [0.04, -1.4, 7.6], [6.29, -5.91, 8.31], [3.17, -5.78, 8.37], [3.14, -9.87, 8.93], [-1.56, -4.51, 9.01], [4.76, -8.24, 9.57], [-0.03, -2.82, 9.55], [6.32, -6.51, 10.25], [3.14, -6.48, 10.27], [3.15, -10.65, 10.94], [-1.57, -5.23, 10.95], [-3.16, -4.0, 11.66], [0.0, -4.0, 11.66], [-1.58, -2.29, 12.29], [3.15, -7.72, 12.28], [-0.0, -0.59, 12.92], [4.73, -6.02, 12.92], [-3.16, -4.78, 13.63], [-0.0, -4.78, 13.63], [-1.58, -3.53, 14.34], [3.16, -8.96, 14.34], [-0.0, -1.83, 14.98], [4.73, -7.26, 14.98], [3.16, -5.57, 15.61], [6.31, -5.57, 15.61], [-1.58, -4.32, 16.32], [3.16, -9.75, 16.32], [0.0, -3.07, 17.04], [4.73, -8.5, 17.04], [3.16, -6.81, 17.67], [6.31, -6.81, 17.67], [-1.58, -5.11, 18.31], [3.16, -10.54, 18.31], [-0.0, -3.86, 19.02], [-3.16, -3.86, 19.02], [3.16, -8.04, 19.73], [-1.58, -2.61, 19.73], [4.75, -6.34, 20.33], [-0.02, -0.9, 20.33], [-0.01, -4.64, 20.99], [-3.16, -4.64, 21.01], [3.14, -8.83, 21.69], [-1.59, -3.37, 21.68], [4.76, -7.6, 22.48], [-0.02, -2.16, 22.48], [6.29, -5.87, 23.19], [3.27, -5.95, 22.99], [3.18, -9.65, 23.67], [-1.57, -4.13, 23.66], [4.65, -8.5, 24.4], [0.08, -3.09, 24.35], [5.54, -6.53, 25.97], [3.17, -7.25, 24.99], [-1.76, -5.6, 25.22], [1.55, -2.97, 7.0], [-1.63, -6.89, 7.64], [1.62, -6.83, 7.6], [-0.02, -5.91, 8.31], [-3.14, -5.78, 8.37], [1.56, -4.44, 8.93], [4.75, -4.51, 9.01], [3.18, -2.81, 9.57], [1.55, -8.25, 9.55], [0.01, -6.51, 10.25], [-3.17, -6.48, 10.27], [1.57, -5.22, 10.94], [4.74, -5.23, 10.95], [3.15, -4.0, 11.66], [1.58, -9.43, 11.66], [0.0, -7.72, 12.29], [1.57, -2.29, 12.28], [1.58, -6.02, 12.92], [-1.58, -6.02, 12.92], [3.16, -4.78, 13.63], [6.31, -4.78, 13.63], [4.73, -3.53, 14.34], [1.58, -3.53, 14.34], [1.58, -7.26, 14.98], [-1.58, -7.26, 14.98], [-3.16, -5.57, 15.61], [-0.0, -5.57, 15.61], [4.73, -4.32, 16.32], [1.58, -4.32, 16.32], [1.58, -8.5, 17.04], [3.16, -3.07, 17.04], [1.58, -1.37, 17.67], [-0.0, -6.81, 17.67], [4.73, -5.11, 18.31], [1.58, -5.11, 18.31], [1.58, -9.29, 19.02], [3.16, -3.86, 19.02], [1.58, -2.61, 19.73], [0.0, -8.04, 19.73], [-1.58, -6.34, 20.31], [1.59, -6.34, 20.32], [6.32, -4.65, 21.02], [3.16, -4.65, 21.0], [1.59, -3.4, 21.65], [4.75, -3.41, 21.7], [3.14, -2.19, 22.43], [1.58, -7.62, 22.49], [-0.04, -5.96, 22.88], [-3.25, -5.95, 22.96], [1.55, -4.24, 23.58], [4.75, -4.23, 23.66], [3.2, -3.1, 24.39], [1.58, -8.49, 24.53], [-0.12, -7.23, 25.04], [1.56, -1.84, 25.0], [1.61, -5.73, 25.07], [1.5, -2.31, 39.08], [1.6, -6.67, 39.0], [3.19, -4.06, 38.93], [-1.15, -6.78, 38.75], [0.29, -4.23, 38.48], [0.59, -8.75, 38.4], [0.37, -6.1, 36.96], [1.44, -2.39, 36.77], [-1.84, -5.25, 36.55], [2.54, -5.24, 36.53], [-0.7, -8.16, 36.2], [0.31, -4.41, 36.06], [0.13, -1.96, 34.71], [0.4, -6.25, 34.56], [1.93, -3.74, 34.23], [-2.52, -6.44, 34.22], [-1.0, -3.95, 33.84], [-0.75, -8.1, 33.65], [-0.88, -5.99, 32.49], [0.16, -2.0, 32.31], [0.88, -7.67, 31.94], [1.23, -4.96, 31.92], [2.71, -2.42, 31.58], [-0.95, -4.05, 31.45], [2.8, -4.26, 30.08], [-0.91, -5.95, 29.95], [0.58, -3.42, 29.66], [4.96, -3.43, 29.58], [1.68, -6.31, 29.45], [2.76, -2.56, 29.16], [-2.22, -5.42, 27.77], [2.82, -4.43, 27.72], [-0.39, -7.39, 27.16], [-0.05, -4.57, 27.39], [1.48, -2.03, 26.98], [1.62, -6.37, 27.27], [5.44, -5.02, 39.08], [-2.35, -3.95, 39.0], [-0.76, -1.35, 38.93], [2.79, -9.49, 38.75], [4.23, -6.95, 38.48], [-3.36, -6.04, 38.4], [4.32, -8.82, 36.96], [5.38, -5.11, 36.77], [2.1, -7.97, 36.55], [-1.41, -2.53, 36.53], [-4.65, -5.45, 36.2], [4.26, -7.12, 36.06], [4.07, -4.67, 34.71], [4.35, -8.97, 34.56], [5.87, -6.46, 34.23], [1.42, -9.16, 34.22], [2.95, -6.66, 33.84], [3.19, -10.82, 33.65], [3.07, -8.7, 32.49], [4.1, -4.72, 32.31], [-3.07, -4.95, 31.92], [5.18, -7.68, 31.89], [6.64, -5.15, 31.57], [3.01, -6.78, 31.48], [-1.16, -1.56, 30.04], [3.04, -8.67, 29.97], [4.51, -6.15, 29.62], [0.99, -0.71, 29.58], [-2.28, -3.58, 29.32], [6.67, -5.31, 29.15], [1.72, -8.1, 27.74], [-1.13, -1.77, 27.6], [3.44, -9.97, 27.41], [3.77, -7.25, 27.03], [5.43, -4.8, 27.08], [-2.31, -3.8, 26.98]], "relaxed_positions_A": [[3.12, -8.4, 7.0], [4.68, -6.89, 7.64], [0.04, -1.4, 7.6], [6.29, -5.91, 8.31], [3.17, -5.78, 8.37], [3.14, -9.87, 8.93], [-1.56, -4.51, 9.01], [4.76, -8.24, 9.57], [-0.03, -2.82, 9.55], [6.32, -6.51, 10.25], [3.14, -6.48, 10.27], [3.15, -10.65, 10.94], [-1.57, -5.23, 10.95], [-3.16, -4.0, 11.66], [0.0, -4.0, 11.66], [-1.58, -2.29, 12.29], [3.15, -7.72, 12.28], [0.0, -0.59, 12.92], [4.73, -6.02, 12.92], [-3.16, -4.78, 13.63], [0.0, -4.78, 13.63], [-1.58, -3.53, 14.34], [3.16, -8.96, 14.34], [0.0, -1.83, 14.98], [4.73, -7.26, 14.98], [3.16, -5.57, 15.61], [6.31, -5.57, 15.61], [-1.58, -4.32, 16.32], [3.16, -9.75, 16.32], [0.0, -3.07, 17.04], [4.73, -8.5, 17.04], [3.16, -6.81, 17.67], [6.31, -6.81, 17.67], [-1.58, -5.11, 18.31], [3.16, -10.54, 18.31], [0.0, -3.86, 19.02], [-3.16, -3.86, 19.02], [3.16, -8.04, 19.73], [-1.58, -2.61, 19.73], [4.75, -6.34, 20.36], [-0.02, -0.91, 20.37], [-0.01, -4.64, 20.98], [-3.15, -4.64, 21.0], [3.13, -8.83, 21.73], [-1.59, -3.38, 21.71], [4.76, -7.61, 22.49], [-0.01, -2.18, 22.49], [6.31, -5.9, 23.24], [3.25, -5.96, 23.0], [3.19, -9.66, 23.67], [-1.57, -4.15, 23.66], [4.65, -8.48, 24.44], [0.11, -3.13, 24.38], [5.48, -6.61, 25.99], [3.13, -7.3, 25.01], [-1.77, -5.6, 25.22], [1.55, -2.97, 7.0], [-1.63, -6.89, 7.64], [1.62, -6.83, 7.6], [-0.02, -5.91, 8.31], [-3.14, -5.78, 8.37], [1.56, -4.44, 8.93], [4.75, -4.51, 9.01], [3.18, -2.81, 9.57], [1.55, -8.25, 9.55], [0.01, -6.51, 10.25], [-3.17, -6.48, 10.27], [1.57, -5.22, 10.94], [4.74, -5.23, 10.95], [3.15, -4.0, 11.66], [1.58, -9.43, 11.66], [0.0, -7.72, 12.29], [1.57, -2.29, 12.28], [1.58, -6.02, 12.92], [-1.58, -6.02, 12.92], [3.16, -4.78, 13.63], [6.31, -4.78, 13.63], [4.73, -3.53, 14.34], [1.58, -3.53, 14.34], [1.58, -7.26, 14.98], [-1.58, -7.26, 14.98], [-3.16, -5.57, 15.61], [0.0, -5.57, 15.61], [4.73, -4.32, 16.32], [1.58, -4.32, 16.32], [1.58, -8.5, 17.04], [3.16, -3.07, 17.04], [1.58, -1.37, 17.67], [0.0, -6.81, 17.67], [4.73, -5.11, 18.31], [1.58, -5.11, 18.31], [1.58, -9.29, 19.02], [3.16, -3.86, 19.02], [1.58, -2.61, 19.73], [0.0, -8.04, 19.73], [-1.58, -6.35, 20.34], [1.59, -6.35, 20.35], [6.32, -4.65, 20.99], [3.15, -4.65, 20.97], [1.6, -3.41, 21.67], [4.76, -3.41, 21.72], [3.15, -2.21, 22.44], [1.58, -7.63, 22.45], [-0.03, -5.98, 22.9], [-3.25, -5.94, 23.0], [1.56, -4.28, 23.56], [4.74, -4.25, 23.63], [3.2, -3.14, 24.41], [1.58, -8.58, 24.59], [-0.11, -7.26, 25.04], [1.58, -1.85, 24.99], [1.61, -5.75, 25.09], [1.48, -2.34, 39.11], [1.57, -6.7, 39.03], [3.16, -4.1, 38.95], [-1.18, -6.81, 38.78], [0.26, -4.27, 38.5], [0.56, -8.79, 38.42], [0.35, -6.14, 36.99], [1.41, -2.43, 36.8], [-1.86, -5.29, 36.58], [2.51, -5.28, 36.55], [-0.73, -8.2, 36.22], [0.29, -4.44, 36.08], [0.11, -1.99, 34.73], [0.38, -6.28, 34.58], [1.91, -3.77, 34.25], [-2.55, -6.48, 34.24], [-1.02, -3.98, 33.86], [-0.78, -8.14, 33.67], [-0.9, -6.02, 32.52], [0.14, -2.04, 32.33], [0.87, -7.7, 31.96], [1.19, -4.98, 31.96], [2.68, -2.44, 31.61], [-0.98, -4.04, 31.44], [2.8, -4.31, 30.14], [-0.93, -5.98, 29.98], [0.59, -3.44, 29.67], [4.92, -3.45, 29.62], [1.67, -6.34, 29.48], [2.74, -2.56, 29.18], [-2.2, -5.47, 27.83], [2.8, -4.47, 27.74], [-0.39, -7.43, 27.17], [-0.04, -4.6, 27.4], [1.49, -2.05, 27.01], [1.62, -6.37, 27.3], [5.42, -5.06, 39.11], [-2.37, -3.99, 39.03], [-0.78, -1.38, 38.95], [2.77, -9.53, 38.78], [4.21, -6.98, 38.5], [-3.38, -6.07, 38.42], [4.29, -8.85, 36.99], [5.36, -5.14, 36.8], [2.08, -8.0, 36.58], [-1.43, -2.56, 36.55], [-4.67, -5.48, 36.22], [4.23, -7.16, 36.08], [4.05, -4.7, 34.73], [4.32, -9.0, 34.58], [5.85, -6.49, 34.25], [1.4, -9.19, 34.24], [2.92, -6.7, 33.86], [3.17, -10.85, 33.67], [3.04, -8.74, 32.52], [4.08, -4.75, 32.33], [-3.08, -4.98, 31.94], [5.14, -7.69, 31.94], [6.62, -5.17, 31.6], [2.99, -6.78, 31.47], [-1.16, -1.6, 30.09], [3.02, -8.7, 29.96], [4.53, -6.17, 29.63], [0.97, -0.73, 29.6], [-2.3, -3.59, 29.32], [6.67, -5.34, 29.18], [1.69, -8.13, 27.84], [-1.13, -1.8, 27.63], [3.44, -10.06, 27.41], [3.74, -7.29, 27.09], [5.41, -4.85, 27.1], [-2.35, -3.83, 27.01]], "largest_force_eV_per_A": 0.028}, "notes_on_the_results": {"warnings": ["NaScO₂'s bare levels, and so the dipole, are those of its partly filled plane, and may be far from a real surface's. So may the line-up, where the crystals hardly bond.", "The joined cell has rearranged, moving an atom of Na in NaScO₂ by 3.2 Å, and another search could end elsewhere.", "The crystals have begun to react or mix, and the values include that. These atoms have lost at least half of their shortest bonds to their own crystal, and are bonded to the other: 1 O of NaScO₂ (from Na to Ta)."]}, "run_times": ["structure search with the learned potential PET-MAD and D3 (184 atoms): 419 s on 16 vCPUs (AMD EPYC).", "r²SCAN+rVV10 potentials and edges of a bulk crystal in our DFT code (4 atoms): 4 s on 16 vCPUs (AMD EPYC).", "HSE06 band edges of a bulk crystal in our DFT code (4 atoms): 6 s on 16 vCPUs (AMD EPYC).", "r²SCAN+rVV10 relaxation of a slab in our DFT code, 3 runs (72 to 184 atoms): 80 to 637 s each on 16 vCPUs (Intel Xeon).", "r²SCAN+rVV10 single point of a slab in our DFT code (184 atoms): 388 s on 60 vCPUs (Intel Xeon).", "r²SCAN+rVV10 single point of a slab in our DFT code, 2 runs (72 to 112 atoms): 113 to 215 s each on 16 vCPUs (Intel Xeon)."]}